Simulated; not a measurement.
{"series": "The midpoint of the slip by 1/6[1 1 -2] on (1 1 1) in fcc Cu(1−x)Pt(x)", "what_changes": "the composition", "about": "These values are gathered from the members' own records, and the series may have further members that aren't given here. A pair of members is compared in the methods that have both. The methods disagree on it if two put it in opposite orders, each by more than any stated margin, and it's otherwise too close to tell if one is within that margin. Signs are counted likewise. A percentage is null where the mean size is within the margin. Agreement between methods doesn't show that they're right.", "quantities": [{"quantity": "the fault's energy, in mJ/m²", "methods_and_checks": ["r²SCAN relaxed a member in the DFT code, with plane waves and PAW, and any other functional is a single point on that structure, scaled to its own volume but for HSE06 and TASK. The energy of slip hasn't been checked against measurements."], "members": [{"member": "x = 0", "r2SCAN": 185.0, "PBEsol": 190.0, "RPBE": 151.0}, {"member": "x = 0.083", "note": "Its 3 quasirandom cells span 2.0 mJ/m².", "r2SCAN": 185.0, "PBEsol": 191.0, "RPBE": 158.0}, {"member": "x = 0.25", "note": "Its 3 quasirandom cells span 7.0 mJ/m².", "r2SCAN": 184.0, "PBEsol": 193.0, "RPBE": 165.0}, {"member": "x = 0.5", "note": "Its 3 quasirandom cells span 16.8 mJ/m².", "r2SCAN": 227.0, "PBEsol": 241.0, "RPBE": 211.0}], "agreement": {"margin": 3.0, "all methods": {"on_each_member's_sign": {"agree": 4, "disagree": 0}, "on_each_pair's_order": {"agree": 3, "disagree": 0, "too_close_to_tell": 3}}, "PBEsol against r2SCAN": {"on_each_member's_sign": {"agree": 4, "disagree": 0}, "on_each_pair's_order": {"agree": 3, "disagree": 0, "too_close_to_tell": 3}, "mean_difference": 8.5, "mean_absolute_difference_as_percent_of_the_mean_size": 4.4, "mean_absolute_difference_in_changes_between_members_as_percent_of_their_mean_size": 23.3}, "RPBE against r2SCAN": {"on_each_member's_sign": {"agree": 4, "disagree": 0}, "on_each_pair's_order": {"agree": 3, "disagree": 0, "too_close_to_tell": 3}, "mean_difference": -24.0, "mean_absolute_difference_as_percent_of_the_mean_size": 12.3, "mean_absolute_difference_in_changes_between_members_as_percent_of_their_mean_size": 48.1}}}]}